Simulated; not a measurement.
{"film": "amorphous InGaZnO₄ (cooled at 270 K/ps)", "defect": "an oxygen vacancy", "series": "Oxygen vacancies in amorphous InGaZnO₄ (cooled at 270 K/ps), from site to site", "method": "Plane-wave PAW DFT in our DFT code, at the one k-point (¼, ¼, ¼) and at the film's own fixed lattice. r²SCAN found the structures, with the middle of a smooth cutoff at 330 eV in the searches and then at 540 eV. HSE06, DD-PBE0 and HISS are single points at those structures, at 510 eV. DD-PBE0 has 1/ε∞ = 0.279 of exact exchange, by the film's calculated ε∞, and HISS is a double range-separated hybrid. An even number of electrons was relaxed without spin, and then tested for a lower magnetic state in r²SCAN, but in the hybrids only at saddles with a narrow gap. \"HSE06, relaxed\" is no single point, but has each structure converged again in HSE06. At each charge DFT relaxed starting structures about the site, and for a full shell that stayed there a learned potential proposed more. The lowest form at the site was taken, which needn't be the lowest in the cell. Where hops were searched, it then settled, step by step, into any lower minimum that it reaches with its electrons kept, either over less than 0.2 eV or, if that minimum is no hop away, by a way no higher than its lowest hop. Values are for the settled form unless they say otherwise. A vacancy lies at that O site of the perfect film which is left over when all O are matched to those by the least movement, so it can move while trapped electrons stay on some of the same metals. An ionised one often settles at another site, and its main level then includes that move. Annealing, which wasn't done, would let an ionised one find lower sites and the glass close up further about it, and so raise its levels. A hop moves an O or H by over 1.5 Å to another site, or changes what an H is bonded to. It keeps any trapped electrons at every minimum and saddle on its way, and in r²SCAN has a barrier back of at least 0.15 eV. Its barrier is r²SCAN's highest saddle over the start, with no zero-point energy or correction for images. Where it has several, those within 0.1 eV of that one were tested too, and some lower ones, as where its prefactor is large. Its rate adds the waiting time over any of them that lengthens the wait by a quarter or more in some method. An untested one may still be the slowest. A rate is along that one way, and counts no time in any minimum but the start. A hop's end may fall further. A single hop may be undone, so these aren't the activation energies of diffusion. Climbing-image nudged elastic bands (NEBs) ran towards the likeliest neighbouring minima. A saddle was sought at each hump, and any that converged was relaxed down both sides, until saddles, or NEBs with no hump, joined the two ends, or a few rounds had run. The lowest hops found are given, with each sort of end in turn. Rates are from harmonic transition-state theory with quantum modes and no thermal expansion, times Skodje and Truhlar's tunnelling factor for a parabolic barrier. A prefactor is one saddle's rate divided by exp(−barrier/kT), so it includes the zero-point energy, which the barrier leaves out. Every method's rate has r²SCAN's prefactor, in which any other mode within 15 cm⁻¹ of zero counts as 15. The modes are the whole cell's, at the lower cutoff. Structures and charges are r²SCAN's. In, Ga and Zn count as bonded to O within 2.65, 2.35 and 2.5 Å, and to H within 2.45, 2.2 and 2.25. A bond to O is broken or made if it passes that by 0.15 Å on both sides. Coordinates are in Å from the O, the vacant site, the H or the middle of two H.", "film's_making": "The film is modelled by 8 cubic, periodic and stoichiometric cells of 168 atoms, with no surface and no hydrogen of their own. A learned potential cooled each from a melt, at 270 K/ps from 1,900 to 700 K, at no pressure. r²SCAN relaxed the cells to zero pressure, though a cube keeps a shear stress of about 1 GPa, and aged them: it put a vacancy (neutral, and +2) or a proton at each O, or a hydride beside each metal atom, relaxed, undid that and relaxed again, and kept any form that was over 0.04 eV lower with no O–O or metal–metal bond. A wider search can still find lower ones. A sputtered or ALD film isn't made so, and its structure may differ.", "known_errors": "At 34 sites r²SCAN's search was repeated with twice the effort and another seed. Of their 50 lowest barriers, 37 stayed within 0.05 eV. The rest moved by a median of 24%, and three several-fold, mostly as the defect began in another form. At the full cutoff and with opposite finite differences, 12 hops' r²SCAN prefactors moved by 0.08 of a decade (root mean square; 20%), but the harmonic approximation itself wasn't tested. Converged again in cells eight times as large, in r²SCAN at the lower cutoff, 61 barriers moved by 0.10 eV (root mean square; 12% of their mean), and most where the defect rearranges the film widely. Nine more had saddles whose filled level lay over r²SCAN's conduction edge or within 0.3 eV of it, and at least four of those ionised. Even with their electrons kept at the defect, the nine fell by 25% on average (17% in HSE06 at those structures), and two by over 75%. At the same structures, 31 r²SCAN barriers differed in VASP by 0.05 eV (root mean square; 6%). Against the RPA at the same structures, 36 barriers of defects with H were on average 12% lower in r²SCAN, and 7 to 8% in HSE06 and DD-PBE0, while HISS's scattered by 12%. For 24 of bare vacancies, the root mean square difference was 5% in HSE06 and DD-PBE0, 10% in r²SCAN and 14% in HISS. ", "lab_check": "We found no measured barrier or rate that is known to be this defect's, so these values are unchecked. Models of films' anneals and transistors' drift that were built on like calculations have missed their tests against measurements.", "cell": {"atoms": "In24 Ga24 Zn24 O96", "side_Å": 13.01, "film's_density_g/cm³": 5.75}, "site": "cell 3, site 121 (In2Zn2), an O that was chosen at random, apart from its cell's others, but its defect then led to a lower form of the cell, in which it needn't be a typical one", "charges": [{"charge": "+2", "start": {"vacant_O_site_in_the_perfect_film": {"its_metals_(and_how_many_O_each_has)": "Zn at 1.92 Å (4 O), In at 2.11 Å (5 O), In at 2.13 Å (6 O), Zn at 2.42 Å (5 O)", "Bader_charge_e": -1.28, "electron's_potential_energy_over_the_mean_at_O_eV": 0.24}}, "search": "18 relaxations at neighbouring places, 38 NEBs and 45 saddles", "hops": [{"hop": "the vacancy moves", "saddles_on_the_way": 5, "at_the_highest": "a rearrangement on the way", "film's_change": {"furthest_move": "O by 2.31 Å", "move_over_0.5_Å": "13 O, 5 Zn, 4 In and 2 Ga", "bonds_broken": "6 In–O, 3 Ga–O and 4 Zn–O", "bonds_made": "8 In–O, 2 Ga–O and 5 Zn–O"}, "saddle": {"its_unstable_mode_moves_most": "O", "moving_O's_metals": "Ga at 1.86 Å (5 O), In at 2.06 Å (6 O), Zn at 2.12 Å (4 O)", "atoms_within_3.5_Å_of_the_moving_O_xyz": "O 0.00 0.00 0.00; Ga 0.51 1.72 -0.50; In 1.08 -1.74 -0.21; Zn -2.02 0.64 0.13; Ga 1.32 0.55 2.12; O 0.83 2.19 1.33; O -1.32 2.45 -0.32; O 1.95 -1.13 1.67; O -2.63 -0.70 -1.02; Zn -1.60 -0.62 -2.59; O 0.34 2.12 -2.33; O 2.50 1.94 -0.68; O 2.73 -1.15 -1.35; O -2.82 0.80 1.91", "imaginary_wavenumber_cm⁻¹": 78}, "end": {"metals_about_the_emptied_site": "In2GaZn"}, "end_over_the_start_eV": {"r²SCAN": -1.15, "HSE06": -1.14, "DD-PBE0": -1.15, "HISS": -1.2, "HSE06, relaxed": -1.13}, "barrier_eV": {"r²SCAN": 0.64, "HSE06": 0.63, "DD-PBE0": 0.62, "HISS": 0.64, "HSE06, relaxed": 0.63}, "barrier's_range_across_methods": {"eV": 0.02, "percent_of_their_mean": 3}, "zero-point_change_eV": 0.06, "other_saddles_that_slow_it": [{"over_r²SCAN's_highest_eV": {"r²SCAN": -0.02, "HSE06": -0.13, "DD-PBE0": -0.15, "HISS": -0.21}, "imaginary_wavenumber_cm⁻¹": 75, "zero-point_change_eV": 0.09, "prefactor_THz": {"100 °C": 0.031, "250 °C": 0.044, "400 °C": 0.052}}, {"over_r²SCAN's_highest_eV": {"r²SCAN": -0.03, "HSE06": -0.1, "DD-PBE0": -0.11, "HISS": -0.15}, "imaginary_wavenumber_cm⁻¹": 40, "zero-point_change_eV": 0.09, "prefactor_THz": {"100 °C": 0.013, "250 °C": 0.019, "400 °C": 0.022}}, {"over_r²SCAN's_highest_eV": {"r²SCAN": -0.06, "HSE06": -0.09, "DD-PBE0": -0.08, "HISS": -0.06}, "imaginary_wavenumber_cm⁻¹": 59, "zero-point_change_eV": 0.06, "prefactor_THz": {"100 °C": 0.023, "250 °C": 0.028, "400 °C": 0.03}}], "rates": {"100 °C": {"prefactor_THz": 0.049, "log10_of_the_rate_per_second": {"r²SCAN": 1.4, "HSE06": 2.0, "DD-PBE0": 2.2, "HISS": 1.9, "HSE06, relaxed": 2.0}, "range_in_decades": 0.8}, "250 °C": {"prefactor_THz": 0.061, "log10_of_the_rate_per_second": {"r²SCAN": 4.0, "HSE06": 4.4, "DD-PBE0": 4.6, "HISS": 4.4, "HSE06, relaxed": 4.4}, "range_in_decades": 0.6}, "400 °C": {"prefactor_THz": 0.067, "log10_of_the_rate_per_second": {"r²SCAN": 5.3, "HSE06": 5.7, "DD-PBE0": 5.9, "HISS": 5.7, "HSE06, relaxed": 5.7}, "range_in_decades": 0.5}}, "notes": ["Its rates count the other saddles given too, while the barrier and the prefactor beside them are those of r²SCAN's highest alone. A height over it is from single points at both saddles, as the search left them, with spin tested only at a narrow gap. Relaxed HSE06 takes HSE06's."]}, {"hop": "the vacancy moves", "saddles_on_the_way": 2, "at_the_highest": "a rearrangement on the way", "film's_change": {"furthest_move": "O by 2.50 Å", "move_over_0.5_Å": "6 O, 3 Zn, 1 Ga and 1 In", "bonds_broken": "2 In–O, 2 Ga–O and 3 Zn–O", "bonds_made": "5 In–O, 2 Ga–O and 3 Zn–O"}, "saddle": {"its_unstable_mode_moves_most": "O", "moving_O's_metals": "In at 2.14 Å (6 O), In at 2.15 Å (5 O), Zn at 2.17 Å (5 O), In at 2.64 Å (6 O)", "atoms_within_3.5_Å_of_the_moving_O_xyz": "O 0.00 0.00 0.00; In 1.85 -0.23 1.06; In -0.54 -2.07 -0.21; Zn -0.19 2.06 0.67; O 1.66 -1.85 -0.66; In 1.62 -0.15 -2.09; O -2.47 -1.31 -0.55; Zn -2.81 0.35 0.32; O 1.52 1.71 1.71; O 0.38 2.78 -1.08; O -2.12 2.11 -0.39; O 2.84 0.93 -0.74; Ga -1.25 2.67 -1.88", "imaginary_wavenumber_cm⁻¹": 83}, "end": {"metals_about_the_emptied_site": "In2Ga"}, "end_over_the_start_eV": {"r²SCAN": -0.23, "HSE06": -0.16, "DD-PBE0": -0.18, "HISS": -0.19, "HSE06, relaxed": -0.17}, "barrier_eV": {"r²SCAN": 0.88, "HSE06": 1.0, "DD-PBE0": 1.0, "HISS": 1.1, "HSE06, relaxed": 0.98}, "barrier's_range_across_methods": {"eV": 0.22, "percent_of_their_mean": 22}, "zero-point_change_eV": 0.03, "other_saddles_that_slow_it": [{"over_r²SCAN's_highest_eV": {"r²SCAN": -0.07, "HSE06": -0.17, "DD-PBE0": -0.19, "HISS": -0.26}, "imaginary_wavenumber_cm⁻¹": 90, "zero-point_change_eV": 0.03, "prefactor_THz": {"100 °C": 1.0, "250 °C": 1.2, "400 °C": 1.3}}], "rates": {"100 °C": {"prefactor_THz": 2.0, "log10_of_the_rate_per_second": {"r²SCAN": 0.3, "HSE06": -1.2, "DD-PBE0": -1.2, "HISS": -2.5, "HSE06, relaxed": -1.0}, "range_in_decades": 2.8}, "250 °C": {"prefactor_THz": 2.3, "log10_of_the_rate_per_second": {"r²SCAN": 3.7, "HSE06": 2.7, "DD-PBE0": 2.7, "HISS": 1.8, "HSE06, relaxed": 2.9}, "range_in_decades": 1.9}, "400 °C": {"prefactor_THz": 2.4, "log10_of_the_rate_per_second": {"r²SCAN": 5.6, "HSE06": 4.9, "DD-PBE0": 4.9, "HISS": 4.2, "HSE06, relaxed": 5.0}, "range_in_decades": 1.4}}, "notes": ["Its rates count the other saddle given too, while the barrier and the prefactor beside them are those of r²SCAN's highest alone. A height over it is from single points at both saddles, as the search left them, with spin tested only at a narrow gap. Relaxed HSE06 takes HSE06's."]}, {"hop": "the vacancy moves", "saddles_on_the_way": 6, "at_the_highest": "a rearrangement on the way", "film's_change": {"furthest_move": "O by 2.45 Å", "move_over_0.5_Å": "15 O, 7 Zn, 1 Ga and 4 In", "bonds_broken": "6 In–O, 2 Ga–O and 8 Zn–O", "bonds_made": "7 In–O, 2 Ga–O and 8 Zn–O"}, "saddle": {"its_unstable_mode_moves_most": "O", "moving_O's_metals": "Ga at 1.83 Å (4 O), Zn at 1.94 Å (4 O), Zn at 1.95 Å (4 O)", "atoms_within_3.5_Å_of_the_moving_O_xyz": "O 0.00 0.00 0.00; Ga 0.28 0.66 -1.68; Zn -1.50 -1.14 0.44; Zn 1.15 1.35 0.80; O 1.61 1.88 -1.10; O 0.81 -0.81 -2.60; O -1.59 -0.72 2.37; O -1.09 -2.76 -0.56; O -1.82 2.32 0.90; O -3.16 -0.26 -0.10; O 2.71 0.45 1.61; Zn -2.67 1.70 -0.71; O -0.62 1.95 -2.64; Zn -1.91 1.23 2.47; O 0.97 1.92 2.60", "imaginary_wavenumber_cm⁻¹": 46}, "end": {"metals_about_the_emptied_site": "GaZn3"}, "end_over_the_start_eV": {"r²SCAN": 0.84, "HSE06": 0.91, "DD-PBE0": 0.95, "HISS": 1.12}, "barrier_eV": {"r²SCAN": 0.99, "HSE06": 0.9, "DD-PBE0": 0.88, "HISS": 0.86, "HSE06, relaxed": 0.89}, "barrier's_range_across_methods": {"eV": 0.13, "percent_of_their_mean": 14}, "zero-point_change_eV": 0.07, "other_saddles_that_slow_it": [{"over_r²SCAN's_highest_eV": {"r²SCAN": -0.11, "HSE06": 0.04, "DD-PBE0": 0.1, "HISS": 0.26}, "imaginary_wavenumber_cm⁻¹": 28, "zero-point_change_eV": -0.05, "prefactor_THz": {"100 °C": 55.0, "250 °C": 45.0, "400 °C": 42.0}}], "rates": {"100 °C": {"prefactor_THz": 0.11, "log10_of_the_rate_per_second": {"r²SCAN": -2.3, "HSE06": -1.1, "DD-PBE0": -0.9, "HISS": -1.4, "HSE06, relaxed": -1.0}, "range_in_decades": 1.4}, "250 °C": {"prefactor_THz": 0.15, "log10_of_the_rate_per_second": {"r²SCAN": 1.6, "HSE06": 2.5, "DD-PBE0": 2.7, "HISS": 2.6, "HSE06, relaxed": 2.6}, "range_in_decades": 1.0}, "400 °C": {"prefactor_THz": 0.17, "log10_of_the_rate_per_second": {"r²SCAN": 3.8, "HSE06": 4.5, "DD-PBE0": 4.6, "HISS": 4.6, "HSE06, relaxed": 4.5}, "range_in_decades": 0.8}}, "notes": ["At the end, relaxing in HSE06 led to another structure, with a move of 1.3 Å, so that has no value.", "In HSE06, DD-PBE0 and HISS there is little or no barrier back, so the end wouldn't last.", "Its rates count the other saddle given too, while the barrier and the prefactor beside them are those of r²SCAN's highest alone. A height over it is from single points at both saddles, as the search left them, with spin tested only at a narrow gap. Relaxed HSE06 takes HSE06's."]}]}, {"charge": "0", "start": {"vacant_O_site_in_the_perfect_film": {"its_metals_(and_how_many_O_each_has)": "Zn at 1.92 Å (4 O), In at 2.11 Å (5 O), In at 2.13 Å (6 O), Zn at 2.42 Å (5 O)", "Bader_charge_e": -1.28, "electron's_potential_energy_over_the_mean_at_O_eV": 0.24}, "trapped_electrons": {"of_the_highest_filled_level": "Zn with 3 O has 18% (and gains 0.46 e), In with 4 O has 16% (and gains 0.49 e), In with 5 O has 7% (and gains 0.23 e)", "closest_of_those_metals": "Zn–In at 2.96 Å, against 3.52 in the perfect film"}}, "search": "13 relaxations at neighbouring places, 14 NEBs and 16 saddles", "ionising": "It can give electrons to the conduction band. In r²SCAN the lowest such way found has its top 0.34 eV over the start. That is only an upper bound, and has no rate, since the band lies well over its true edge at this k-point. That way is lower than any hop that was found at this charge, so in r²SCAN it would probably ionise first.", "hops": [{"hop": "the vacancy moves", "saddles_on_the_way": 1, "film's_change": {"furthest_move": "O by 2.73 Å", "move_over_0.5_Å": "1 O, 1 Zn and 1 In", "bonds_broken": "2 In–O and 1 Zn–O", "bonds_made": "1 In–O and 2 Zn–O"}, "saddle": {"its_unstable_mode_moves_most": "O", "moving_O's_metals": "Zn at 2.04 Å (4 O), In at 2.08 Å (5 O), Zn at 2.10 Å (4 O)", "atoms_within_3.5_Å_of_the_moving_O_xyz": "O 0.00 0.00 0.00; Zn 0.74 0.53 1.82; In 0.79 1.41 -1.30; Zn -1.83 0.90 0.47; O -0.69 1.98 1.74; In -1.50 -0.81 -2.45; O 0.49 -0.03 -2.99; In 2.68 -1.42 0.29; O -1.35 -2.55 -1.39; O 2.68 0.12 1.84; O 0.36 3.29 -0.66; O -2.99 -0.29 1.62; O -0.09 -0.13 3.44", "imaginary_wavenumber_cm⁻¹": 142}, "end": {"trapped_electrons": {"of_the_highest_filled_level": "In with 4 O has 19% (and gains 0.68 e), In with 4 O has 15% (and gains 0.45 e)", "closest_of_those_metals": "In–In at 2.96 Å, against 3.78 in the perfect film"}, "metals_about_the_emptied_site": "In2Zn"}, "end_over_the_start_eV": {"r²SCAN": -0.98, "HSE06": -1.04, "DD-PBE0": -1.08, "HISS": -1.23, "HSE06, relaxed": -1.04}, "barrier_eV": {"r²SCAN": 1.09, "HSE06": 1.29, "DD-PBE0": 1.42, "HISS": 1.7, "HSE06, relaxed": 1.28}, "barrier's_range_across_methods": {"eV": 0.61, "percent_of_their_mean": 45}, "zero-point_change_eV": -0.06, "rates": {"100 °C": {"prefactor_THz": 170.0, "log10_of_the_rate_per_second": {"DD-PBE0": -5.0, "HISS": -8.7, "HSE06, relaxed": -3.1}, "range_in_decades": 5.6}, "250 °C": {"prefactor_THz": 140.0, "log10_of_the_rate_per_second": {"DD-PBE0": 0.4, "HISS": -2.2, "HSE06, relaxed": 1.8}, "range_in_decades": 4.0}, "400 °C": {"prefactor_THz": 130.0, "log10_of_the_rate_per_second": {"DD-PBE0": 3.5, "HISS": 1.4, "HSE06, relaxed": 4.5}, "range_in_decades": 3.1}}, "notes": ["At the saddle, in r²SCAN and HSE06, the highest filled level lies over the conduction edge or within 0.3 eV of it, so in a larger cell the band may take its electrons."]}]}], "note_on_the_runs": "A run of rough relaxations has up to four, with the time of all and the steps of the longest.", "run_times": ["rough r²SCAN relaxations of a search, in our DFT code, 18 runs (167 atoms): 96 to 539 s each on 8 vCPUs (AMD EPYC).", "rough r²SCAN bands, with their saddles and descents, in our DFT code, 88 runs (167 atoms): 121 to 1,765 s each on 8 vCPUs (AMD EPYC, Intel Xeon).", "r²SCAN saddle search and single point, in our DFT code, 5 runs (167 atoms): 300 to 569 s each on 8 vCPUs (AMD EPYC).", "single points in HSE06, DD-PBE0, HISS, with the search for lower states, in our DFT code, 8 runs (167 atoms): 43 to 113 s each on one H200.", "HSE06 saddle search and single point, in our DFT code, 4 runs (167 atoms): 27 to 35 s each on one H200.", "r²SCAN relaxation and single point, in our DFT code, 4 runs (167 atoms): 248 to 266 s each on 8 vCPUs (AMD EPYC).", "HSE06 relaxation and single point, in our DFT code, 4 runs (167 atoms): 21 to 33 s each on one H200.", "the whole cell's rough r²SCAN force constants, by finite differences, in our DFT code, 6 runs (167 atoms): 165 to 218 s each on one H200.", "the whole cell's rough r²SCAN force constants, by finite differences, in our DFT code, 6 runs (167 atoms): 171 to 235 s each on one H100.", "single points in r²SCAN, HSE06, DD-PBE0, HISS, with the search for lower states, in our DFT code, 9 runs (167 atoms): 41 to 51 s each on one H100."]}